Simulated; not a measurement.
{"material": "F-43m AlSb(100) on I-4 ZnAl₂Te₄(100)", "family": "junctions of semiconductors and insulators", "design": {"substrate": "ZnAl2Te4", "film": "AlSb", "fit": 1}, "method": "One abrupt interface between two stoichiometric slabs in vacuum, at 0 K, with the film strained to the substrate. Each crystal was relaxed beforehand in r²SCAN+rVV10 in VASP. The learned potential PET-MAD ranked its faces and endings, and with D3 chose the arrangement, and but for a ferromagnet set the film's thinning and inner displacements and each slab's far face, which DFT holds as they are. r²SCAN+rVV10 in our DFT code (PAW, 480 eV, dipole correction) relaxed up to 6 Å on each side of the interface, and the same atoms of each slab alone, for up to three pairs of endings. The values are those of the pair with the highest work of separation less what its two cuts cost in the potential. Band edges are those of the unstrained bulk crystals in HSE06, plus any spin–orbit shift from r²SCAN in VASP, lined up by the atoms' potentials in each slab's middle, and followed to the interface along any field there.", "check_against_measurements": {"summary": "The valence offsets were compared with published measurements on 103 pairs, whatever face was measured, and the conduction offsets on 40, many of them derived from measured gaps. They were 0.91 and 0.93 eV off (root mean square). Half of the valence offsets were within 0.38 eV, but 19 missed by over 1 eV, and the worst by 3.9 eV. Sorted afterwards, those with a face that is said to be made neutral by a partly filled plane, or with a warning of a field, did no better than predicting no change, and those with a gap of over 6 eV were about 1.2 eV off. The work and the dipole are unchecked. About a fifth of the library was added after this comparison: most of its magnets, ordered alloys and semimetals, every crystal of over 24 atoms, and those with Pr, Nd or a noble gas.", "properties": {"valence offset": {"bar": "missed, with a mean error in a change of 0.92 eV, against a bar of 0.35 and 1.76 for predicting no change", "least_change_taken_as_resolved": "0.95 eV"}, "conduction offset": {"bar": "missed, with a mean error in a change of 0.70 eV, against a bar of 0.35 and 1.42 for predicting no change", "least_change_taken_as_resolved": "0.95 eV"}}}, "known_limit": "An outer plane is only partly filled on ZnAl₂Te₄(100) (which keeps Te₂ of a plane of Te₄). Such a face's bare levels may be far from a real surface's, and so may the line-up where the crystals hardly bond. The comparison with measurements didn't count these among its partly filled polar planes. Where a line on other endings gives only their values, their warnings weren't printed. Such an ending may have a field, charge in its bands, next to no gap or rearranged atoms, as about half of those in a test of junctions did. Our DFT code often warns that a k-mesh, which is shifted off Γ, lacks the crystal's symmetry. For 107 bulk crystals with that warning, the HSE06 gaps were within 0.1 eV of VASP's. Its effect on the slabs is untested.", "warnings": ["Nothing tests whether the two crystals would react, or whether this interface could be grown. Other faces, endings or oxygen contents can give very different values."], "caution": "Some of these results are doubtful; see the notes after them.", "substrate": {"formula": "ZnAl2Te4", "space_group": "I-4", "lattice_lengths_A": [6.006, 6.006, 11.836], "face": "(100)", "cells_in_the_ending": 1, "outer_planes_before_relaxing": "Te₂, ZnAl₂ at 1.6 Å", "hse06_gap_eV": 2.2, "spin_orbit_coupling_included": true, "bare_ionisation_energy_eV": 6.1, "bare_electron_affinity_eV": 3.9}, "film": {"formula": "AlSb", "space_group": "F-43m", "lattice_lengths_A": [6.165, 6.165, 6.165], "face": "(100)", "cells_in_the_ending": 2, "outer_planes_before_relaxing": "Sb, Al₂ at 1.5 Å", "hse06_gap_eV": 1.55, "spin_orbit_coupling_included": true, "bare_ionisation_energy_eV": 5.1, "bare_electron_affinity_eV": 3.54}, "fit": "4 cells of AlSb(100) on 1 of ZnAl₂Te₄(100), with [010] along [010], in 71.1 Å² and 106 atoms; the film is strained by −2.6% and −4.0% in the plane and +3.4% along its normal", "values": {"valence_offset_eV": 0.48, "conduction_offset_eV": -0.17, "work_of_separation_J_per_m2": 1.22, "shortest_distance_across_A": 2.54, "interface_dipole_eV": -0.53, "alignment": "straddling (type I), with the lower conduction edge in AlSb and the higher valence edge in AlSb"}, "standard_errors": {}, "definitions": {"valence_offset_eV": "The film's valence edge less the substrate's.", "conduction_offset_eV": "The film's conduction edge less the substrate's.", "work_of_separation_J_per_m2": "The energy to part the interface into two relaxed slabs, with the film still strained.", "shortest_distance_across_A": "The shortest distance between an atom of the substrate and one of the film.", "interface_dipole_eV": "How far joining raises the film's levels against the substrate's, from where a common vacuum level puts them."}, "search": ["the learned potential PET-MAD, with D3's dispersion, relaxed 32 placings of 2 pairs of endings, and has a work of separation of 1.25 J/m² for this one", "ZnAl₂Te₄ ends, before relaxing and in one cell of its face, in Te₂, ZnAl₂ at 1.6 Å", "AlSb(100) is made neutral by a partly filled outer plane, and ends, before relaxing and in 2 cells of its face, in Sb, Al₂ at 1.5 Å"], "other_endings": ["in the same DFT with AlSb ending in Al, Sb₂ at 1.5 Å, which ranks 0.27 J/m² behind: valence offset +1.32 eV, conduction offset +0.68 eV, dipole +0.38 eV and work of separation 0.63 J/m²"], "bonding": "shortest distance across 2.54 Å (Sb–Zn, the film's atom first); contacts within 1.17 times their covalent radii and 0.7 Å of both atoms' shortest: Sb–Zn 1.4 per nm² at 2.54 Å, Sb–Al 1.4 per nm² at 2.58 Å, Al–Te 5.6 per nm² at 2.67–2.79 Å", "structure": {"cell_A": [[6.006, 0.0, 0.0], [0.0, 11.836, 0.0], [0.0, 0.0, 57.6]], "symbols": "Te Te Zn Al Al Te Te Te Te Zn Al Al Te Te Te Te Zn Al Al Te Te Te Te Zn Al Al Te Te Te Te Zn Al Al Te Te Te Te Zn Al Al Te Te Sb Al Al Sb Sb Al Al Sb Sb Al Al Sb Sb Al Al Sb Sb Al Al Sb Sb Al Al Sb Sb Al Al Sb Sb Al Al Sb Sb Al Al Sb Sb Al Al Sb Sb Al Al Sb Sb Al Al Sb Sb Al Al Sb Sb Al Al Sb Sb Al Al Sb Sb Al Al Sb", "substrate_atoms": 42, "positions_from_the_learned_potential_A": [[4.56, 7.34, 6.78], [1.44, 10.41, 6.86], [3.4, 6.43, 8.8], [2.59, 11.36, 8.87], [5.97, 8.82, 8.28], [1.43, 1.6, 9.88], [4.59, 4.35, 9.91], [4.51, 10.21, 10.1], [1.48, 7.56, 10.11], [6.0, 0.03, 11.52], [0.01, 5.9, 11.51], [3.02, 2.97, 11.51], [4.44, 7.49, 12.92], [1.59, 10.27, 12.94], [1.41, 4.35, 13.08], [4.57, 1.57, 13.1], [3.0, 5.92, 14.51], [3.0, 0.0, 14.51], [0.0, 8.88, 14.51], [1.43, 1.57, 15.92], [4.59, 4.35, 15.94], [4.42, 10.27, 16.08], [1.57, 7.49, 16.1], [0.0, 0.0, 17.51], [0.0, 5.92, 17.51], [3.0, 2.96, 17.51], [4.44, 7.49, 18.93], [1.59, 10.27, 18.95], [1.41, 4.35, 19.08], [4.57, 1.57, 19.1], [2.98, 5.93, 20.49], [3.02, 11.83, 20.49], [0.0, 8.87, 20.51], [1.44, 1.58, 21.91], [4.61, 4.36, 21.94], [4.42, 10.29, 22.07], [1.56, 7.47, 22.11], [0.23, 11.63, 23.49], [5.8, 6.1, 23.54], [3.05, 2.93, 23.45], [1.49, 4.46, 25.03], [4.55, 1.41, 25.04], [4.45, 1.43, 50.82], [3.42, 2.57, 48.79], [5.59, 0.42, 48.79], [1.5, 1.49, 47.32], [4.51, 10.36, 47.29], [0.02, 2.97, 45.7], [2.98, 11.82, 45.7], [4.5, 1.48, 44.11], [1.5, 10.35, 44.11], [3.0, 2.96, 42.51], [6.0, 11.83, 42.51], [1.5, 1.48, 40.92], [4.5, 10.35, 40.92], [6.0, 2.96, 39.33], [3.0, 11.83, 39.33], [4.5, 1.48, 37.73], [1.5, 10.35, 37.73], [3.0, 2.96, 36.14], [6.0, 11.83, 36.14], [1.5, 1.48, 34.54], [4.5, 10.35, 34.54], [6.0, 2.96, 32.95], [3.0, 11.83, 32.95], [4.5, 1.48, 31.35], [1.5, 10.35, 31.35], [3.0, 2.95, 29.78], [5.99, 11.82, 29.78], [1.53, 1.45, 28.19], [4.54, 10.35, 28.17], [5.99, 2.94, 26.7], [2.88, 11.67, 26.6], [1.72, 10.09, 24.91], [4.45, 7.35, 50.82], [3.42, 8.48, 48.79], [5.59, 6.33, 48.79], [1.5, 7.41, 47.32], [4.51, 4.44, 47.29], [0.02, 8.89, 45.7], [2.98, 5.91, 45.7], [4.5, 7.39, 44.11], [1.5, 4.44, 44.11], [3.0, 8.87, 42.51], [6.0, 5.91, 42.51], [1.5, 7.39, 40.92], [4.5, 4.44, 40.92], [6.0, 8.87, 39.33], [3.0, 5.91, 39.33], [4.5, 7.39, 37.73], [1.5, 4.44, 37.73], [3.0, 8.87, 36.14], [6.0, 5.91, 36.14], [1.5, 7.39, 34.54], [4.5, 4.44, 34.54], [6.0, 8.87, 32.95], [3.0, 5.91, 32.95], [4.5, 7.39, 31.35], [1.5, 4.44, 31.35], [3.0, 8.87, 29.75], [0.01, 5.93, 29.78], [1.46, 7.4, 28.17], [4.47, 4.46, 28.19], [0.02, 8.9, 26.51], [3.11, 6.08, 26.61], [4.27, 7.68, 24.92]], "relaxed_positions_A": [[4.56, 7.34, 6.78], [1.44, 10.41, 6.86], [3.4, 6.43, 8.8], [2.59, 11.36, 8.87], [5.97, 8.82, 8.28], [1.43, 1.6, 9.88], [4.59, 4.35, 9.91], [4.51, 10.21, 10.1], [1.48, 7.56, 10.11], [6.0, 0.03, 11.52], [0.01, 5.9, 11.51], [3.02, 2.97, 11.51], [4.44, 7.49, 12.92], [1.59, 10.27, 12.94], [1.41, 4.35, 13.08], [4.57, 1.57, 13.1], [3.0, 5.92, 14.51], [3.0, 0.0, 14.51], [0.0, 8.88, 14.51], [1.43, 1.57, 15.92], [4.59, 4.35, 15.94], [4.42, 10.27, 16.08], [1.57, 7.49, 16.1], [0.0, 0.0, 17.51], [0.0, 5.92, 17.51], [3.0, 2.96, 17.51], [4.44, 7.49, 18.93], [1.59, 10.27, 18.95], [1.41, 4.35, 19.08], [4.57, 1.57, 19.1], [2.98, 5.93, 20.51], [3.01, 11.83, 20.51], [-0.0, 8.88, 20.53], [1.44, 1.58, 21.93], [4.61, 4.35, 21.95], [4.42, 10.28, 22.08], [1.56, 7.46, 22.11], [0.21, 11.66, 23.53], [5.83, 6.06, 23.56], [3.05, 2.93, 23.47], [1.51, 4.45, 25.06], [4.53, 1.42, 25.07], [4.45, 1.44, 50.83], [3.42, 2.57, 48.8], [5.59, 0.42, 48.8], [1.5, 1.5, 47.33], [4.51, 10.37, 47.3], [0.02, 2.97, 45.7], [2.97, 11.83, 45.71], [4.5, 1.48, 44.12], [1.5, 10.36, 44.12], [3.0, 2.96, 42.52], [6.0, 11.84, 42.52], [1.5, 1.48, 40.93], [4.5, 10.36, 40.93], [6.0, 2.96, 39.33], [3.0, 11.84, 39.33], [4.5, 1.48, 37.74], [1.5, 10.36, 37.74], [3.0, 2.96, 36.14], [6.0, 11.84, 36.14], [1.5, 1.48, 34.55], [4.5, 10.36, 34.55], [6.0, 2.96, 32.96], [3.0, 11.84, 32.96], [4.5, 1.48, 31.36], [1.5, 10.36, 31.36], [3.0, 2.96, 29.79], [5.98, 11.82, 29.78], [1.52, 1.46, 28.2], [4.52, 10.34, 28.17], [5.98, 2.94, 26.7], [2.85, 11.67, 26.61], [1.7, 10.13, 24.89], [4.45, 7.36, 50.83], [3.42, 8.49, 48.8], [5.59, 6.34, 48.8], [1.5, 7.41, 47.33], [4.51, 4.45, 47.3], [0.02, 8.89, 45.7], [2.97, 5.91, 45.71], [4.5, 7.4, 44.12], [1.5, 4.44, 44.12], [3.0, 8.88, 42.52], [6.0, 5.92, 42.52], [1.5, 7.4, 40.93], [4.5, 4.44, 40.93], [6.0, 8.88, 39.33], [3.0, 5.92, 39.33], [4.5, 7.4, 37.74], [1.5, 4.44, 37.74], [3.0, 8.88, 36.14], [6.0, 5.92, 36.14], [1.5, 7.4, 34.55], [4.5, 4.44, 34.55], [6.0, 8.88, 32.96], [3.0, 5.92, 32.96], [4.5, 7.4, 31.36], [1.5, 4.44, 31.36], [3.0, 8.88, 29.76], [0.02, 5.94, 29.78], [1.47, 7.42, 28.17], [4.48, 4.47, 28.2], [0.02, 8.91, 26.49], [3.14, 6.09, 26.62], [4.31, 7.65, 24.9]], "largest_force_eV_per_A": 0.07}, "notes_on_the_results": {"warnings": ["Alone, the slab of AlSb has states deep in its gap, as a face that isn't fully reconstructed does. Its bare levels, the dipole and the work may therefore be far from a real surface's.", "The interface has rearranged, moving an atom of Sb in AlSb by 4.5 Å. The work includes that, and another search could end elsewhere."]}, "run_times": ["structure search with the learned potential PET-MAD and D3 (106 atoms): 188 s on 16 vCPUs (Intel Xeon).", "r²SCAN+rVV10 potentials and edges of a bulk crystal in our DFT code, 2 runs (2 to 7 atoms): 8 to 11 s each on 16 vCPUs (AMD EPYC, Intel Xeon).", "HSE06 band edges of a bulk crystal in our DFT code, 2 runs (2 to 7 atoms): 9 to 15 s each on 16 vCPUs (AMD EPYC).", "r²SCAN+rVV10 relaxation of a slab in our DFT code, 5 runs (42 to 106 atoms): 77 to 208 s each on 16 vCPUs (AMD EPYC).", "r²SCAN+rVV10 single point of a slab in our DFT code, 5 runs (42 to 106 atoms): 24 to 278 s each on 16 vCPUs (AMD EPYC, Intel Xeon)."]}